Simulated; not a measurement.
{"material": "Ia-3 Dy₂O₃(110) on Ama2 Sr₂SnS₄(100)", "family": "junctions of semiconductors and insulators", "design": {"substrate": "Sr2SnS4", "film": "Dy2O3", "fit": 1}, "method": "One abrupt interface between two stoichiometric slabs in vacuum, at 0 K, with the film strained to the substrate. Indices are on the axes of each space group's standard setting. Each crystal was relaxed beforehand in r²SCAN+rVV10 in VASP. The learned potential PET-MAD ranked its faces and endings, and with D3 chose the arrangement, and but for magnetic metals and some other magnets set the film's thinning and inner displacements and each slab's far face, which DFT holds as they are. r²SCAN+rVV10 in our DFT code (PAW, 480 eV, dipole correction) relaxed up to 6 Å on each side of the interface, and the same atoms of each slab alone, for up to three pairs of endings. The values are those of the pair with the highest work of separation less the cost of its two cuts, which is the potential's less what the bare slabs gain in DFT. Band edges are those of the unstrained bulk crystals in HSE06, plus any spin–orbit shift from r²SCAN in VASP, lined up by the atoms' potentials in each slab's middle, and followed to the interface along any field there.", "check_against_measurements": {"summary": "The valence offsets were compared with published measurements on 103 pairs, whatever face was measured, and the conduction offsets on 40, many of them derived from measured gaps. They were 0.91 and 0.93 eV off (root mean square). Half of the valence offsets were within 0.38 eV, but 19 missed by over 1 eV, and the worst by 3.9 eV. Sorted afterwards, those with a face that is said to be made neutral by a partly filled plane, or with a warning of a field, did no better than predicting no change, and those with a gap of over 6 eV were about 1.2 eV off. The work and the dipole are unchecked. About a fifth of the library was added after this comparison: most of its magnets, ordered alloys and semimetals, every crystal of over 24 atoms, and those with Pr, Nd or a noble gas.", "properties": {"valence offset": {"bar": "missed, with a mean error in a change of 0.92 eV, against a bar of 0.35 and 1.76 for predicting no change", "least_change_taken_as_resolved": "0.95 eV"}, "conduction offset": {"bar": "missed, with a mean error in a change of 0.70 eV, against a bar of 0.35 and 1.42 for predicting no change", "least_change_taken_as_resolved": "0.95 eV"}}}, "known_limit": "Where our DFT code holds a lanthanide's 4f shell in the core, it uses pslibrary's PAW files with an added f projector. That projector was set by agreement with VASP, so a repeat in VASP isn't wholly independent.", "warnings": ["The 4f electrons of Dy are held in the core, as for a trivalent atom, by pslibrary's PAW files with an added f projector that was set by agreement with VASP.", "Only those faces of Dy₂O₃ that have small cells were tried, so it may have one of lower energy.", "Nothing tests how far the two crystals would react in time, or whether this interface could be grown. Other faces, endings or oxygen contents can give very different values."], "caution": "Some of these results are doubtful; see the notes after them.", "substrate": {"formula": "Sr2SnS4", "space_group": "Ama2", "lattice_lengths_A": [9.994, 10.327, 7.275], "face": "(100)", "cells_in_the_ending": 2, "outer_planes_before_relaxing": "Sr, S₂ at 0.5 Å, Sr₂Sn₂S₄ at 2.5 Å", "on_the_relaxed_bare_face": "each element's outermost atom lies at a depth of 0.0 Å for Sr, 0.2 Å for S and 2.0 Å for Sn", "hse06_gap_eV": 3.59, "r2scan_rvv10_gap_without_spin_orbit_coupling_eV": 3.03, "spin_orbit_coupling_included": true, "bare_ionisation_energy_eV": 5.59, "bare_electron_affinity_eV": 2.01}, "film": {"formula": "Dy2O3", "space_group": "Ia-3", "lattice_lengths_A": [10.57, 10.57, 10.57], "face": "(110)", "cells_in_the_ending": 1, "outer_planes_before_relaxing": "Dy₃O₃, DyO₃ at 0.4 Å, DyO₃ at 1.9 Å, Dy₃O₂ at 2.2 Å", "on_the_relaxed_bare_face": "each element's outermost atom lies at a depth of 0.0 Å for O and 0.0 Å for Dy", "note": "The lattice lengths are the unstrained crystal's, and the bare levels the strained film's.", "hse06_gap_eV": 5.49, "r2scan_rvv10_gap_without_spin_orbit_coupling_eV": 4.43, "spin_orbit_coupling_included": true, "bare_ionisation_energy_eV": 5.82, "bare_electron_affinity_eV": 0.33}, "fit": "2 cells of Dy₂O₃(110) on 4 of Sr₂SnS₄(100), with [001] along [010], in 150.3 Å² and 312 atoms; the film is strained by −2.3% and −2.7% in the plane and +2.3% along its normal", "values": {"valence_offset_eV": -0.17, "conduction_offset_eV": 1.74, "work_of_separation_J_per_m2": 0.93, "shortest_distance_across_A": 2.31, "interface_dipole_eV": 0.06, "alignment": "straddling (type I), with the lower conduction edge in Sr₂SnS₄ and the higher valence edge in Sr₂SnS₄"}, "standard_errors": {}, "definitions": {"valence_offset_eV": "The film's valence edge less the substrate's.", "conduction_offset_eV": "The film's conduction edge less the substrate's.", "work_of_separation_J_per_m2": "The energy to part the interface into two relaxed slabs, with the film still strained.", "shortest_distance_across_A": "The shortest distance between an atom of the substrate and one of the film.", "interface_dipole_eV": "How far joining raises the film's levels against the substrate's, from where a common vacuum level puts them."}, "search": ["the learned potential PET-MAD, with D3's dispersion, relaxed 64 placings of 2 pairs of endings, and has a work of separation of 0.92 J/m² for this one", "Sr₂SnS₄(100) is made neutral by a partly filled outer plane, and ends, before relaxing and in 2 cells of its face, in Sr, S₂ at 0.5 Å, Sr₂Sn₂S₄ at 2.5 Å", "Dy₂O₃ ends, before relaxing and in one cell of its face, in Dy₃O₃, DyO₃ at 0.4 Å, DyO₃ at 1.9 Å, Dy₃O₂ at 2.2 Å", "the potential has no spin, and was given Y in place of Dy"], "other_endings": ["in the same DFT with Dy₂O₃ ending in DyO₃, Dy₃O₂ at 0.4 Å, O at 0.6 Å, Dy₃O₃ at 2.1 Å, which ranks 0.11 J/m² behind: valence offset −0.69 eV, conduction offset +1.22 eV, dipole −0.23 eV and work of separation 0.82 J/m², with a bare ionisation energy of 6.05 eV for Dy₂O₃ and O–Sr nearest across (its joined cell's furthest atom, of O, moved 1.64 Å; less sure, for a rearranged joined cell)"], "bonding": "shortest distance across 2.31 Å (O–Sr, the film's atom first); contacts within 1.17 times their covalent radii and 0.7 Å of both atoms' shortest: O–Sr 3.3 per nm² at 2.31–2.42 Å, Dy–S 5.3 per nm² at 2.77–3.13 Å", "structure": {"cell_A": [[-8.442, 5.947, 0.0], [-8.379, -11.894, 0.0], [0.0, 0.0, 51.84]], "symbols": "Sr S S Sr Sn S S Sr Sn S S S S Sr Sr S S Sr Sn S S Sr Sn S S S S Sr Sr S S Sr Sn S S Sr Sn S S S S Sr Sr S S Sr Sn S S Sr Sn S S S S Sr Sr S S Sr Sn S S Sr Sn S S S S Sr Sr S S Sr Sn S S Sr Sn S S S S Sr Sr S S Sr Sn S S Sr Sn S S S S Sr Sr S S Sr Sn S S Sr Sn S S S S Sr O Dy O O Dy Dy O O Dy O Dy O O O Dy Dy O O O Dy O Dy O O Dy Dy O O Dy O Dy O O O Dy Dy O O O Dy O Dy O O Dy Dy O O Dy O Dy O O O Dy Dy O O O Dy O Dy O O Dy Dy O O Dy O Dy O O O Dy Dy O O O Dy O Dy O O Dy Dy O O Dy O Dy O O O Dy Dy O O O Dy O Dy O O Dy Dy O O Dy O Dy O O O Dy Dy O O O Dy O Dy O O Dy Dy O O Dy O Dy O O O Dy Dy O O O Dy O Dy O O Dy Dy O O Dy O Dy O O O Dy Dy O O O Dy O Dy O O Dy Dy O O Dy O Dy O O O Dy Dy O O O Dy O Dy O O Dy Dy O O Dy O Dy O O O Dy Dy O O O Dy", "substrate_atoms": 112, "positions_from_the_learned_potential_A": [[-8.37, 5.79, 6.65], [-9.66, 0.23, 6.94], [-2.79, 0.51, 6.83], [-3.67, -1.47, 8.9], [-8.6, 1.57, 8.63], [-3.97, -4.32, 8.77], [-9.0, 3.97, 8.76], [-9.68, -1.84, 9.15], [-6.4, -4.13, 8.75], [-6.22, 1.41, 8.49], [-6.76, -1.8, 8.72], [-9.28, 0.65, 10.76], [-3.0, 0.72, 10.75], [-8.37, -11.88, 11.22], [-6.32, 0.07, 11.19], [-4.7, -2.61, 11.79], [-6.82, 3.34, 11.79], [-8.77, 2.07, 13.74], [-3.87, -1.49, 13.74], [-11.27, 0.68, 13.74], [-1.52, -1.05, 13.74], [-6.64, -3.87, 13.74], [-10.18, -1.49, 13.74], [-4.95, 0.68, 13.74], [-7.83, -1.05, 13.74], [-4.7, -2.61, 15.69], [-6.82, 3.34, 15.69], [-0.0, -0.0, 16.23], [-6.32, -0.0, 16.23], [-9.32, 0.65, 16.78], [-3.0, 0.65, 16.78], [-3.54, -1.61, 18.73], [-8.54, 1.81, 18.73], [-4.0, -4.43, 18.73], [-8.92, 4.17, 18.73], [-9.85, -1.61, 18.73], [-6.41, -4.14, 18.73], [-6.13, 1.51, 18.73], [-6.8, -1.78, 18.73], [-9.37, 0.59, 20.69], [-2.93, 0.61, 20.66], [-8.26, -11.58, 21.33], [-6.52, -0.26, 21.19], [-4.07, -2.87, 21.96], [-7.0, 3.67, 21.58], [-9.49, 2.61, 22.88], [-3.79, -1.17, 23.65], [-10.1, 0.39, 24.78], [-1.48, -0.59, 23.79], [-5.76, -4.4, 24.89], [-9.9, -1.88, 23.91], [-5.04, 0.87, 23.35], [-7.55, -2.16, 23.56], [-4.43, -1.91, 25.79], [-7.43, 2.89, 25.03], [-6.99, 0.11, 25.31], [-12.56, -0.16, 6.65], [-13.85, -5.72, 6.94], [-6.98, -5.44, 6.83], [-7.86, -7.42, 8.9], [-12.79, -4.37, 8.63], [-8.16, -10.27, 8.77], [-13.18, -1.98, 8.76], [-13.87, -7.79, 9.15], [-10.59, -10.08, 8.75], [-10.4, -4.54, 8.49], [-10.95, -7.75, 8.72], [-13.47, -5.3, 10.76], [-7.19, -5.23, 10.75], [-4.18, -5.93, 11.22], [-10.51, -5.88, 11.19], [-8.89, -8.56, 11.79], [-11.01, -2.61, 11.79], [-12.96, -3.87, 13.74], [-8.06, -7.43, 13.74], [-15.46, -5.26, 13.74], [-5.71, -7.0, 13.74], [-10.83, -9.82, 13.74], [-14.37, -7.43, 13.74], [-9.14, -5.26, 13.74], [-12.02, -7.0, 13.74], [-8.89, -8.56, 15.69], [-11.01, -2.61, 15.69], [-12.63, -0.0, 16.23], [-10.51, -5.95, 16.23], [-13.51, -5.3, 16.78], [-7.19, -5.3, 16.78], [-7.73, -7.56, 18.73], [-12.73, -4.14, 18.73], [-8.19, -10.38, 18.73], [-13.11, -1.78, 18.73], [-14.04, -7.56, 18.73], [-10.6, -10.09, 18.73], [-10.32, -4.43, 18.73], [-10.99, -7.73, 18.73], [-13.51, -5.29, 20.68], [-7.19, -5.32, 20.67], [-4.28, -5.96, 21.24], [-10.2, -5.77, 21.35], [-8.65, -8.43, 21.83], [-10.89, -2.45, 21.75], [-13.12, -3.77, 23.16], [-7.95, -7.54, 24.0], [-15.06, -5.35, 24.56], [-5.58, -7.11, 23.79], [-10.86, -9.74, 23.33], [-14.5, -7.5, 23.69], [-8.82, -5.38, 24.51], [-12.12, -7.16, 23.35], [-9.05, -9.01, 25.53], [-11.25, -3.17, 25.41], [-11.74, -5.93, 25.96], [-5.19, 1.09, 45.19], [-9.12, -2.37, 45.03], [-7.0, -1.87, 45.13], [-3.51, -4.62, 45.0], [-7.21, 0.41, 44.84], [-2.97, -2.6, 44.78], [-2.59, -0.47, 44.98], [-7.49, -6.32, 44.63], [-5.32, 3.15, 44.62], [-9.35, -0.35, 44.57], [-4.15, 0.23, 43.45], [-10.18, 2.73, 43.17], [-8.61, -3.2, 43.13], [-4.25, -2.04, 43.17], [-6.44, -2.37, 43.04], [-10.64, -8.36, 43.1], [-6.03, -4.52, 42.87], [-6.37, -0.08, 42.88], [-4.12, 2.37, 42.89], [-8.12, -5.4, 42.76], [-9.39, -9.27, 41.44], [-2.93, -2.37, 41.34], [-3.13, -0.07, 41.36], [-7.13, 2.35, 41.16], [-5.14, 3.36, 41.1], [-9.34, -2.56, 41.09], [-11.58, 1.42, 41.04], [-7.13, -2.09, 40.87], [-7.33, 0.2, 40.85], [-9.28, -4.79, 40.77], [-10.5, -8.69, 39.45], [-6.17, -4.54, 39.35], [-3.87, -2.1, 39.34], [-4.24, 2.35, 39.29], [-3.79, 0.2, 39.19], [-8.03, -5.72, 39.19], [-5.97, -0.12, 39.09], [-1.66, 1.04, 39.04], [-8.54, 1.04, 39.03], [-6.06, -2.4, 38.92], [-9.36, 4.05, 37.6], [-4.97, -5.39, 37.54], [-11.15, -7.78, 37.51], [-7.53, -1.8, 37.35], [-3.03, -2.57, 37.28], [-7.24, 0.4, 37.28], [-6.96, 2.61, 37.2], [-3.31, -0.34, 37.04], [-1.08, 0.25, 37.01], [-5.13, -3.25, 36.95], [-8.4, -5.72, 35.63], [-5.95, -0.24, 35.52], [-4.42, 2.74, 35.51], [-8.52, 0.92, 35.47], [-10.67, -8.31, 35.36], [-6.43, -2.4, 35.36], [-10.22, -10.47, 35.26], [-2.17, -3.04, 35.22], [-8.29, -3.57, 35.2], [-3.96, 0.57, 35.1], [-5.19, -3.33, 33.78], [-7.15, 0.59, 33.72], [-7.32, -6.03, 33.68], [-2.91, -0.61, 33.53], [-9.34, -2.57, 33.45], [-5.15, 3.37, 33.45], [-7.36, -1.56, 33.38], [-11.33, -8.03, 33.22], [-3.12, -2.76, 33.19], [-5.08, 1.16, 33.13], [-6.29, -2.75, 31.78], [-10.35, -10.49, 31.72], [-8.11, 0.86, 31.68], [-8.44, -3.61, 31.68], [-7.97, -5.74, 31.51], [-3.85, 0.22, 31.53], [-10.16, 2.83, 31.48], [-5.84, -4.91, 31.34], [-4.29, -1.92, 31.45], [-10.23, -8.33, 31.3], [-5.18, 0.99, 29.89], [-9.27, -2.46, 29.93], [-7.1, -1.82, 29.94], [-11.73, 1.15, 29.67], [-7.31, 0.4, 29.62], [-2.93, -2.59, 29.63], [-2.72, -0.36, 29.56], [-7.54, -6.22, 29.3], [-5.28, 3.2, 29.22], [-9.4, -0.31, 29.23], [-4.28, 0.05, 28.06], [-10.1, 2.69, 27.88], [-8.65, -3.35, 28.02], [-4.65, -2.16, 28.51], [-6.6, -2.42, 27.86], [-10.53, -8.57, 27.86], [-6.27, -4.57, 27.2], [-6.57, -0.18, 27.56], [-3.9, 2.15, 27.57], [-8.34, -5.33, 27.47], [-13.6, -1.89, 45.19], [-9.09, -11.29, 45.03], [-15.41, -4.85, 45.13], [-11.92, -7.6, 45.0], [-7.18, -8.51, 44.84], [-11.38, -5.58, 44.78], [-11.0, -3.45, 44.98], [-7.52, 2.6, 44.63], [-5.29, -5.77, 44.62], [-9.32, -9.27, 44.57], [-12.56, -2.74, 43.45], [-10.14, -6.19, 43.17], [-0.2, -0.23, 43.13], [-12.66, -5.01, 43.17], [-14.85, -5.35, 43.04], [-10.67, 0.56, 43.1], [-14.44, -7.5, 42.87], [-14.78, -3.06, 42.88], [-12.53, -0.61, 42.89], [-8.15, 3.52, 42.76], [-9.42, -0.35, 41.44], [-11.34, -5.34, 41.34], [-11.55, -3.05, 41.36], [-7.1, -6.57, 41.16], [-5.11, -5.56, 41.1], [-0.93, 0.41, 41.09], [-11.55, -7.5, 41.04], [-15.54, -5.06, 40.87], [-7.3, -8.72, 40.85], [-9.32, 4.13, 40.77], [-10.53, 0.23, 39.45], [-14.58, -7.52, 39.35], [-12.28, -5.07, 39.34], [-12.65, -0.62, 39.29], [-12.2, -2.78, 39.19], [-8.06, 3.2, 39.19], [-14.38, -3.09, 39.09], [-10.07, -1.94, 39.04], [-8.51, -7.88, 39.03], [-14.47, -5.37, 38.92], [-9.33, -4.87, 37.6], [-13.38, -8.37, 37.54], [-11.18, 1.15, 37.51], [-15.94, -4.78, 37.35], [-11.44, -5.54, 37.28], [-7.21, -8.52, 37.28], [-6.92, -6.31, 37.2], [-11.72, -3.31, 37.04], [-9.49, -2.72, 37.01], [-13.54, -6.22, 36.95], [-8.43, 3.2, 35.63], [-14.36, -3.22, 35.52], [-4.39, -6.18, 35.51], [-8.49, -8.0, 35.47], [-10.7, 0.61, 35.36], [-14.84, -5.37, 35.36], [-10.25, -1.55, 35.26], [-10.59, -6.02, 35.22], [-8.32, 5.35, 35.2], [-12.37, -2.4, 35.1], [-13.6, -6.31, 33.78], [-7.12, -8.33, 33.72], [-7.35, 2.89, 33.68], [-11.32, -3.59, 33.53], [-0.93, 0.4, 33.45], [-5.12, -5.55, 33.45], [-15.77, -4.53, 33.38], [-11.36, 0.89, 33.22], [-11.53, -5.74, 33.19], [-13.49, -1.81, 33.13], [-14.71, -5.75, 31.78], [-10.42, -1.58, 31.72], [-8.05, -8.02, 31.7], [-8.44, 5.3, 31.66], [-7.98, 3.15, 31.53], [-12.29, -2.74, 31.51], [-10.18, -6.06, 31.39], [-5.84, 3.97, 31.36], [-12.73, -4.91, 31.38], [-10.31, 0.57, 31.28], [-13.52, -1.77, 29.92], [-9.13, -11.36, 29.92], [-15.35, -4.78, 29.87], [-11.69, -7.82, 29.67], [-7.15, -8.49, 29.61], [-11.53, -5.56, 29.55], [-11.23, -3.36, 29.55], [-7.53, 2.65, 29.36], [-5.28, -5.62, 29.15], [-9.26, -9.22, 29.38], [-12.67, -2.67, 27.92], [-10.27, -6.39, 27.73], [-0.2, -0.17, 27.92], [-12.78, -4.94, 27.8], [-14.99, -5.21, 27.65], [-10.65, 0.61, 27.75], [-14.48, -7.37, 27.74], [-6.35, -8.93, 27.65], [-12.43, -0.52, 27.55], [-8.21, 3.75, 27.55]], "relaxed_positions_A": [[-8.37, 5.79, 6.65], [-9.66, 0.23, 6.94], [-2.79, 0.51, 6.83], [-3.67, -1.47, 8.9], [-8.6, 1.57, 8.63], [-3.97, -4.32, 8.77], [-9.0, 3.97, 8.76], [-9.68, -1.84, 9.15], [-6.4, -4.13, 8.75], [-6.22, 1.41, 8.49], [-6.76, -1.8, 8.72], [-9.28, 0.65, 10.76], [-3.0, 0.72, 10.75], [-8.37, -11.88, 11.22], [-6.32, 0.07, 11.19], [-4.7, -2.61, 11.79], [-6.82, 3.34, 11.79], [-8.77, 2.07, 13.74], [-3.87, -1.49, 13.74], [-11.27, 0.68, 13.74], [-1.52, -1.05, 13.74], [-6.64, -3.87, 13.74], [-10.18, -1.49, 13.74], [-4.95, 0.68, 13.74], [-7.83, -1.05, 13.74], [-4.7, -2.61, 15.69], [-6.82, 3.34, 15.69], [-0.0, -0.0, 16.23], [-6.32, -0.0, 16.23], [-9.32, 0.65, 16.78], [-3.0, 0.65, 16.78], [-3.54, -1.61, 18.73], [-8.54, 1.81, 18.73], [-4.0, -4.43, 18.73], [-8.92, 4.17, 18.73], [-9.85, -1.61, 18.73], [-6.41, -4.14, 18.73], [-6.13, 1.51, 18.73], [-6.8, -1.78, 18.73], [-9.36, 0.6, 20.67], [-2.93, 0.63, 20.66], [-8.28, -11.55, 21.36], [-6.49, -0.27, 21.21], [-4.01, -2.75, 21.76], [-7.01, 3.69, 21.58], [-9.5, 2.63, 22.85], [-3.82, -1.21, 23.61], [-10.21, 0.44, 24.78], [-1.51, -0.6, 23.82], [-4.79, -5.09, 25.62], [-9.96, -1.84, 23.84], [-5.05, 0.86, 23.4], [-7.64, -2.07, 23.48], [-4.46, -2.03, 25.73], [-7.45, 2.86, 25.04], [-7.01, 0.07, 25.33], [-12.56, -0.16, 6.65], [-13.85, -5.72, 6.94], [-6.98, -5.44, 6.83], [-7.86, -7.42, 8.9], [-12.79, -4.37, 8.63], [-8.16, -10.27, 8.77], [-13.18, -1.98, 8.76], [-13.87, -7.79, 9.15], [-10.59, -10.08, 8.75], [-10.4, -4.54, 8.49], [-10.95, -7.75, 8.72], [-13.47, -5.3, 10.76], [-7.19, -5.23, 10.75], [-4.18, -5.93, 11.22], [-10.51, -5.88, 11.19], [-8.89, -8.56, 11.79], [-11.01, -2.61, 11.79], [-12.96, -3.87, 13.74], [-8.06, -7.43, 13.74], [-15.46, -5.26, 13.74], [-5.71, -7.0, 13.74], [-10.83, -9.82, 13.74], [-14.37, -7.43, 13.74], [-9.14, -5.26, 13.74], [-12.02, -7.0, 13.74], [-8.89, -8.56, 15.69], [-11.01, -2.61, 15.69], [-12.63, -0.0, 16.23], [-10.51, -5.95, 16.23], [-13.51, -5.3, 16.78], [-7.19, -5.3, 16.78], [-7.73, -7.56, 18.73], [-12.73, -4.14, 18.73], [-8.19, -10.38, 18.73], [-13.11, -1.78, 18.73], [-14.04, -7.56, 18.73], [-10.6, -10.09, 18.73], [-10.32, -4.43, 18.73], [-10.99, -7.73, 18.73], [-13.5, -5.29, 20.68], [-7.22, -5.32, 20.64], [-4.34, -5.86, 21.28], [-10.25, -5.74, 21.39], [-8.72, -8.42, 21.82], [-11.01, -2.4, 21.72], [-13.2, -3.73, 23.18], [-8.08, -7.45, 23.97], [-15.12, -5.37, 24.56], [-5.72, -7.06, 23.7], [-10.87, -9.75, 23.41], [-14.52, -7.52, 23.71], [-9.03, -5.34, 24.46], [-12.15, -7.18, 23.4], [-9.0, -8.97, 25.56], [-11.34, -3.06, 25.39], [-11.71, -5.88, 25.98], [-5.16, 1.07, 45.19], [-9.09, -2.38, 45.04], [-6.97, -1.88, 45.14], [-3.48, -4.64, 45.01], [-7.18, 0.4, 44.84], [-2.94, -2.62, 44.79], [-2.56, -0.49, 44.98], [-7.46, -6.33, 44.63], [-5.29, 3.14, 44.63], [-9.31, -0.36, 44.57], [-4.11, 0.22, 43.46], [-10.14, 2.72, 43.17], [-8.58, -3.22, 43.14], [-4.22, -2.05, 43.17], [-6.41, -2.39, 43.04], [-10.61, -8.37, 43.1], [-6.0, -4.54, 42.87], [-6.34, -0.09, 42.88], [-4.09, 2.36, 42.9], [-8.09, -5.41, 42.76], [-9.36, -9.28, 41.45], [-2.9, -2.38, 41.35], [-3.1, -0.09, 41.37], [-7.09, 2.34, 41.17], [-5.11, 3.35, 41.1], [-9.31, -2.58, 41.1], [-11.55, 1.4, 41.04], [-7.1, -2.1, 40.88], [-7.3, 0.19, 40.86], [-9.25, -4.8, 40.77], [-10.46, -8.7, 39.46], [-6.13, -4.55, 39.36], [-3.84, -2.11, 39.34], [-4.2, 2.34, 39.3], [-3.76, 0.18, 39.2], [-8.0, -5.73, 39.19], [-5.94, -0.13, 39.09], [-1.63, 1.03, 39.05], [-8.51, 1.03, 39.03], [-6.03, -2.41, 38.93], [-9.33, 4.04, 37.61], [-4.94, -5.41, 37.54], [-11.12, -7.79, 37.52], [-7.5, -1.82, 37.36], [-2.99, -2.58, 37.28], [-7.21, 0.39, 37.28], [-6.92, 2.6, 37.21], [-3.28, -0.35, 37.05], [-1.05, 0.24, 37.02], [-5.1, -3.26, 36.96], [-8.37, -5.73, 35.64], [-5.92, -0.26, 35.53], [-4.39, 2.73, 35.52], [-8.49, 0.91, 35.47], [-10.63, -8.33, 35.37], [-6.4, -2.41, 35.37], [-10.19, -10.48, 35.27], [-2.14, -3.06, 35.22], [-8.26, -3.58, 35.21], [-3.93, 0.56, 35.11], [-5.15, -3.35, 33.78], [-7.12, 0.58, 33.72], [-7.29, -6.04, 33.69], [-2.88, -0.63, 33.54], [-9.31, -2.58, 33.46], [-5.12, 3.36, 33.46], [-7.32, -1.57, 33.38], [-11.3, -8.05, 33.23], [-3.08, -2.78, 33.2], [-5.05, 1.15, 33.14], [-6.25, -2.75, 31.81], [-10.33, -10.5, 31.72], [-8.06, 0.84, 31.69], [-8.4, -3.62, 31.7], [-7.95, -5.76, 31.54], [-3.81, 0.2, 31.55], [-10.12, 2.81, 31.51], [-5.81, -4.91, 31.36], [-4.25, -1.94, 31.44], [-10.21, -8.34, 31.31], [-5.13, 0.96, 29.89], [-9.22, -2.5, 29.95], [-7.05, -1.86, 29.93], [-11.66, 1.11, 29.69], [-7.24, 0.36, 29.65], [-2.88, -2.59, 29.66], [-2.69, -0.38, 29.56], [-7.52, -6.25, 29.36], [-5.24, 3.17, 29.24], [-9.34, -0.36, 29.3], [-4.25, 0.03, 28.07], [-10.05, 2.66, 27.91], [-8.61, -3.42, 28.05], [-4.6, -2.19, 28.51], [-6.57, -2.46, 27.86], [-10.52, -8.55, 27.88], [-6.19, -4.64, 27.41], [-6.53, -0.21, 27.57], [-3.88, 2.14, 27.61], [-8.28, -5.39, 27.49], [-13.57, -1.9, 45.19], [-9.05, -11.3, 45.04], [-15.38, -4.86, 45.14], [-11.89, -7.61, 45.01], [-7.14, -8.52, 44.84], [-11.35, -5.59, 44.79], [-10.97, -3.46, 44.98], [-7.49, 2.59, 44.63], [-5.25, -5.78, 44.63], [-9.28, -9.28, 44.57], [-12.52, -2.75, 43.46], [-10.11, -6.2, 43.17], [-0.16, -0.24, 43.14], [-12.63, -5.02, 43.17], [-14.82, -5.36, 43.04], [-10.64, 0.55, 43.1], [-14.41, -7.51, 42.87], [-14.75, -3.07, 42.88], [-12.5, -0.62, 42.9], [-8.12, 3.51, 42.76], [-9.39, -0.36, 41.45], [-11.31, -5.35, 41.35], [-11.51, -3.06, 41.37], [-7.06, -6.58, 41.17], [-5.08, -5.57, 41.1], [-0.9, 0.4, 41.1], [-11.52, -7.52, 41.04], [-15.51, -5.07, 40.88], [-7.27, -8.73, 40.86], [-9.28, 4.12, 40.77], [-10.5, 0.22, 39.46], [-14.54, -7.53, 39.36], [-12.25, -5.08, 39.34], [-12.62, -0.63, 39.3], [-12.17, -2.79, 39.2], [-8.03, 3.19, 39.19], [-14.35, -3.1, 39.09], [-10.04, -1.95, 39.05], [-8.47, -7.89, 39.03], [-14.44, -5.38, 38.93], [-9.29, -4.88, 37.61], [-13.35, -8.38, 37.54], [-11.15, 1.13, 37.52], [-15.91, -4.79, 37.36], [-11.4, -5.56, 37.28], [-7.18, -8.53, 37.28], [-6.89, -6.33, 37.21], [-11.69, -3.32, 37.05], [-9.46, -2.73, 37.02], [-13.51, -6.23, 36.96], [-8.4, 3.19, 35.64], [-14.33, -3.23, 35.53], [-4.36, -6.19, 35.52], [-8.45, -8.01, 35.47], [-10.67, 0.6, 35.37], [-14.81, -5.38, 35.37], [-10.22, -1.56, 35.27], [-10.55, -6.03, 35.22], [-8.29, 5.34, 35.21], [-12.34, -2.41, 35.11], [-13.57, -6.32, 33.78], [-7.09, -8.34, 33.72], [-7.32, 2.88, 33.69], [-11.29, -3.6, 33.54], [-0.9, 0.39, 33.46], [-5.09, -5.56, 33.46], [-15.74, -4.54, 33.38], [-11.33, 0.88, 33.23], [-11.5, -5.75, 33.2], [-13.46, -1.82, 33.14], [-14.68, -5.76, 31.8], [-10.38, -1.6, 31.73], [-8.04, -8.03, 31.71], [-8.41, 5.29, 31.66], [-7.94, 3.14, 31.54], [-12.24, -2.76, 31.54], [-10.15, -6.06, 31.4], [-5.8, 3.97, 31.36], [-12.7, -4.92, 31.38], [-10.25, 0.55, 31.33], [-13.47, -1.77, 29.92], [-9.11, -11.36, 29.93], [-15.32, -4.78, 29.88], [-11.66, -7.82, 29.68], [-7.12, -8.49, 29.65], [-11.5, -5.55, 29.56], [-11.2, -3.35, 29.56], [-7.48, 2.61, 29.37], [-5.25, -5.61, 29.26], [-9.23, -9.22, 29.38], [-12.64, -2.65, 27.96], [-10.25, -6.37, 27.76], [-0.17, -0.2, 27.95], [-12.76, -4.9, 27.83], [-14.97, -5.19, 27.68], [-10.54, 0.6, 27.86], [-14.44, -7.36, 27.76], [-6.31, -8.9, 27.67], [-12.4, -0.45, 27.48], [-8.16, 3.74, 27.57]], "largest_force_eV_per_A": 0.045}, "notes_on_the_results": {"warnings": ["Sr₂SnS₄'s bare levels, and so the dipole, are those of its partly filled plane, and may be far from a real surface's. So may the line-up, where the crystals hardly bond.", "The joined cell has rearranged, moving an atom of Sr in Sr₂SnS₄ by 2.9 Å, and another search could end elsewhere."]}, "run_times": ["structure search with the learned potential PET-MAD and D3 (312 atoms): 1,362 s on 16 vCPUs (AMD EPYC).", "r²SCAN+rVV10 potentials and edges of a bulk crystal in our DFT code, 2 runs (14 to 40 atoms): 9 to 10 s each on 16 vCPUs (AMD EPYC).", "HSE06 band edges of a bulk crystal in our DFT code (14 atoms): 14 s on 16 vCPUs (AMD EPYC).", "HSE06 band edges of a bulk crystal in our DFT code (40 atoms): 116 s on 60 vCPUs (AMD EPYC).", "r²SCAN+rVV10 relaxation of a slab in our DFT code, 5 runs (112 to 312 atoms): 117 to 3,462 s each on 16 vCPUs (AMD EPYC, Intel Xeon).", "r²SCAN+rVV10 single point of a slab in our DFT code, 5 runs (112 to 312 atoms): 57 to 810 s each on 16 vCPUs (AMD EPYC)."]}